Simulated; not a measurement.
{"series": "Paramagnetic pairs with an interstitial F in wurtzite GaN, at the charge 0", "what_changes": "its partner (a small v is a vacancy)", "about": "These values are gathered from the members' own records, and the series may have further members that aren't given here. A pair of members is compared in the methods that have both. The methods disagree on it if two put it in opposite orders, each by more than any stated margin, and it's otherwise too close to tell if one is within that margin. Signs are counted likewise. A percentage is null where the mean size is within the margin. Agreement between methods doesn't show that they're right.", "quantities": [{"quantity": "the principal hyperfine coupling of ⁶⁹Ga, for the shell and along the axis where it's largest in HSE06, in MHz", "methods_and_checks": ["These are calculated by DFT in VASP, in HSE06, a dielectric-dependent PBE0, r²SCAN and PBEsol, all at HSE06's static structure, with no spin–orbit coupling. Even in the hybrids, a small isotropic part can be off by tens of per cent or more for that reason, as each record's tests on radicals show. Each cell has one k-point. For the same spin density a coupling goes as 1/S. Against measured couplings, HSE06's median error in size was 7% for nuclei other than transition-metal guests' own, which passed our check, and 39% for those, which missed it: d³ and d⁵ ions were too small, and the d⁷ and d⁸ ions of Co, Ni and Cu too large."], "members": [{"member": "Al_Ga, S = 1/2", "note": "never the lowest charge", "HSE06": -108.0, "DD-PBE0": -102.0, "r²SCAN": -110.0, "PBEsol": -88.7}, {"member": "As_N, S = 1/2", "note": "never the lowest charge", "HSE06": 190.0, "DD-PBE0": 188.0, "PBEsol": 204.0}, {"member": "B_Ga, S = 1/2", "HSE06": -62.1, "DD-PBE0": -56.2, "r²SCAN": -63.0, "PBEsol": -47.2}, {"member": "In_Ga, S = 1/2", "note": "never the lowest charge", "HSE06": -110.0, "DD-PBE0": -105.0, "r²SCAN": -113.0, "PBEsol": -98.3}, {"member": "Mn_Ga, S = 3/2", "HSE06": 28.6, "DD-PBE0": 28.2, "r²SCAN": 30.6, "PBEsol": 31.1}, {"member": "P_N, S = 1/2", "note": "never the lowest charge", "HSE06": 222.0, "DD-PBE0": 216.0, "r²SCAN": 211.0, "PBEsol": 233.0}, {"member": "Sc_Ga, S = 1/2", "note": "never the lowest charge", "HSE06": -107.0, "DD-PBE0": -102.0, "r²SCAN": -108.0, "PBEsol": -90.5}]}, {"quantity": "the principal hyperfine coupling of ¹⁴N, for the shell and along the axis where it's largest in HSE06, in MHz", "methods_and_checks": ["These are calculated by DFT in VASP, in HSE06, a dielectric-dependent PBE0, r²SCAN and PBEsol, all at HSE06's static structure, with no spin–orbit coupling. Even in the hybrids, a small isotropic part can be off by tens of per cent or more for that reason, as each record's tests on radicals show. Each cell has one k-point. For the same spin density a coupling goes as 1/S. Against measured couplings, HSE06's median error in size was 7% for nuclei other than transition-metal guests' own, which passed our check, and 39% for those, which missed it: d³ and d⁵ ions were too small, and the d⁷ and d⁸ ions of Co, Ni and Cu too large."], "members": [{"member": "Al_Ga, S = 1/2", "note": "never the lowest charge", "HSE06": 111.0, "DD-PBE0": 107.0, "r²SCAN": 137.0, "PBEsol": 93.7}, {"member": "As_N, S = 1/2", "note": "never the lowest charge", "HSE06": 26.8, "DD-PBE0": 26.0, "r²SCAN": 29.8, "PBEsol": 23.5}, {"member": "B_Ga, S = 1/2", "HSE06": 117.0, "DD-PBE0": 114.0, "r²SCAN": 145.0, "PBEsol": 102.0}, {"member": "In_Ga, S = 1/2", "note": "never the lowest charge", "HSE06": 113.0, "DD-PBE0": 109.0, "r²SCAN": 140.0, "PBEsol": 95.7}, {"member": "Mn_Ga, S = 3/2", "HSE06": -8.56, "DD-PBE0": -6.7, "r²SCAN": -4.94, "PBEsol": -3.02}, {"member": "P_N, S = 1/2", "note": "never the lowest charge", "HSE06": 24.1, "DD-PBE0": 23.4, "r²SCAN": 26.7, "PBEsol": 21.2}, {"member": "Sc_Ga, S = 1/2", "note": "never the lowest charge", "HSE06": 111.0, "DD-PBE0": 107.0, "r²SCAN": 136.0, "PBEsol": 92.3}], "agreement": {"margin": 1.0, "all methods": {"on_each_member's_sign": {"agree": 7, "disagree": 0}, "on_each_pair's_order": {"agree": 20, "disagree": 0, "too_close_to_tell": 1}}, "DD-PBE0 against HSE06": {"on_each_member's_sign": {"agree": 7, "disagree": 0}, "on_each_pair's_order": {"agree": 20, "disagree": 0, "too_close_to_tell": 1}, "mean_difference": -2.09, "mean_absolute_difference_as_percent_of_the_mean_size": 3.6, "mean_absolute_difference_in_changes_between_members_as_percent_of_their_mean_size": 4.3}, "r²SCAN against HSE06": {"on_each_member's_sign": {"agree": 7, "disagree": 0}, "on_each_pair's_order": {"agree": 20, "disagree": 0, "too_close_to_tell": 1}, "mean_difference": 16.5, "mean_absolute_difference_as_percent_of_the_mean_size": 22.5, "mean_absolute_difference_in_changes_between_members_as_percent_of_their_mean_size": 23.0}, "PBEsol against HSE06": {"on_each_member's_sign": {"agree": 7, "disagree": 0}, "on_each_pair's_order": {"agree": 20, "disagree": 0, "too_close_to_tell": 1}, "mean_difference": -9.85, "mean_absolute_difference_as_percent_of_the_mean_size": 15.6, "mean_absolute_difference_in_changes_between_members_as_percent_of_their_mean_size": 18.1}}}]}